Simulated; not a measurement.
{"formula": "Ca3Rh4P4", "space_group": "Immm", "property": "orbital make-up of the electronic states", "method": {"name": "r²SCAN, with Löwdin's projections of the states", "program": "our DFT code", "known_error": "In our tests on 61 crystals, our DFT code and VASP agreed within 0.05 eV on a centre and 1 point on a share nine times in ten, but another choice of orbitals often changes a share by 10 to 60% of itself, and typically moves a centre by 0.1 eV, or by 0.3 for an early metal's d and 0.7 for a metal's p."}, "notes": ["Our DFT code projects the states on free atoms' orbitals, made orthogonal by Löwdin's method, and our own script averages over energy, so counts and shares are approximate.", "A shell's centre is the mean energy of the middle 80% of its filled states, over all its element's atoms, and its marks are the means around their 10% and 90% points. Its count includes its share of the bonds, so a formally empty shell has one too.", "Energies are from the Fermi level, and states are counted down to −12 eV, or −17 for P 3p. A shell may have gaps between its marks, so its centre is a mean and needn't be a level. Weight in a distant band can pull a mark far out, and the centre too.", "Densities of states are of both spins, and are converged to about 5%, except beside narrow peaks and in dips. Those at the Fermi level are averaged over about 0.1 eV, so beside a steep edge they take in its tail.", "The rest of the states lies in shells that aren't named, such as most elements' outer s, or in no orbital, as between the atoms. Most metals' empty p shells aren't projected on, so their neighbours' counts and shares take in part of that weight.", "The empty d shell of Ca is projected on for the shares, and not for the counts.", "The d shell of Ca is wide enough to take in part of the neighbours' states, so its weight at the Fermi level can be too high."], "values": {"filled_shells": {"Rh 4d": {"electrons_per_atom": 8.5, "centre_eV": -3.04, "lower_mark_eV": -5.6, "upper_mark_eV": -1.2}, "P 3p": {"electrons_per_atom": 3.8, "centre_eV": -4.35, "lower_mark_eV": -6.3, "upper_mark_eV": -0.9}}, "states_at_the_fermi_level_per_eV_per_atom": 0.39, "mean_states_per_eV_per_atom_in_ranges_from_the_fermi_level": {"−1.5 to 0 eV": 0.53, "−0.3 to 0 eV": 0.41, "0 to 0.3 eV": 0.34, "0 to 1.5 eV": 0.43}, "shares_at_the_fermi_level_percent": {"Rh 4d": 43, "P 3p": 33, "Ca 3d": 16, "the rest": 7}, "states_at_the_fermi_level_per_eV_per_atom_of_its_element": {"Ca 3d": 0.23, "Rh 4d": 0.46, "P 3p": 0.35}}, "structure": {"cell": {"a": 4.004, "b": 4.055, "c": 23.478}, "sites": [["Ca", "2a", 0, 0, 0], ["Ca", "4j", 0.5, 0, 0.1424], ["Rh", "4i", 0, 0, 0.2475], ["Rh", "4j", 0.5, 0, 0.4026], ["P", "4i", 0, 0, 0.4514], ["P", "4j", 0.5, 0, 0.3058]], "relaxed_in": "r²SCAN", "starting_structure": "a guess, made by putting other elements into another crystal's structure, and relaxing or resizing it with learned potentials"}, "ground_state": {"method": "r²SCAN", "program": "our DFT code", "energy_above_hull_meV_per_atom": 9, "magnetic_order": "none"}, "notes_on_the_results": {"notes": ["Within 1.5 eV of the Fermi level the density of states, per eV and atom and averaged over about 0.1 eV, is highest (0.90) at −1.30 eV. Within 1.5 eV of the Fermi level it is lowest (0.32) at +1.35 eV."]}, "run_times": {"this_property": ["Our DFT code, r²SCAN single point with density of states, 2 runs (11 atoms, 9×9×9 k-mesh, 17×17×17 k-mesh for the density of states): 52 to 58 s each on 16 vCPUs (AMD EPYC).", "Of these, the runs added for the analysis of the shells (methods run: r²SCAN) used 15 vCPU-minutes.", "Of these, the runs added for the analysis of the Fermi level (methods run: r²SCAN) used 14 vCPU-minutes.", "A calculation may also rest on runs that weren't added for it."]}}